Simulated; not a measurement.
{"property": "how strain changes a point defect's energies", "host": "monoclinic ZrO2", "formula": "ZrO2", "defect": "C on a site of O paired with a vacancy of O", "symbol": "C_O–v_O", "method": "Plane-wave PAW DFT, in a supercell of 144 sites with one k-point away from Γ, Gaussian smearing of 0.01 eV and no symmetry, at 0 K and without vibrations, dispersion or spin–orbit coupling. Each charge starts from its own lowest site, structure and spin, which a search of many sites, rebonded shapes and random moves had found in r²SCAN and HSE06, without strain and with an older build. HSE06 relaxed the atoms to 0.005 eV/Å without strain, and to 0.01 at each strain of the series. DD-r²SCAN and r²SCAN each moved the atoms again, without strain. Each method has its own lattice and elastic constants, and its cutoff's middle is 510 eV in HSE06, 570 eV in DD-r²SCAN and 570 eV in r²SCAN. DD-r²SCAN is a dielectric-dependent global hybrid on r²SCAN, whose 20.6% of exact exchange is the inverse of r²SCAN's optical permittivity. Each relaxed cell was searched for lower electronic states, with an open shell's net spin held. A strained one starts from the unstrained structure and magnetic order, so another form may come lower under strain. Dipoles come from the stress less the perfect supercell's, averaged over the defect's own symmetry. Charged formation energies have Kumagai and Oba's correction, with r²SCAN's static permittivity and its slope in the strain. Their dipoles take the band edge's own slope, in place of the program's estimated offset.", "known_error": "Against measurements, and as a share of their mean size, HSE06 missed the volumes of 12 dopants in Si, Ge, GaAs and diamond by 20% on average, the pressure shifts of 16 levels in Si, Ge, GaAs and InP by 19%, and the traceless dipoles of 6 defects in Si and diamond by 26%, with every clear sign right. Most of those levels' shifts are largely the band's own. No other host was checked, and so no oxide or nitride.", "definitions": "Strain and stress are positive in tension. The conventional cell's a lies along x and its b in the plane of x and y, and tensors are listed as xx, yy, zz, yz, xz and xy. The elastic dipole is minus the formation energy's slope in the strain, with the atoms' chemical potentials fixed. The relaxation volume is that energy's slope in the pressure, where 1 Å³ is 6.24 meV/GPa. It's the crystal's change of volume at a fixed number of sites. An atom's listed neighbours are only its nearest, and may leave out bonds that are over about a tenth longer. So these volumes and the series leave out the new site that a vacancy's atom may take elsewhere, which its formation volume and enthalpy would include. A charged defect's values depend on where its electrons go, and have the Fermi level tied to the valence band's top unless they name the conduction band. Where a strain splits either edge, dipoles and slopes take its mean, while the series takes the highest valence state and the lowest conduction one. Under biaxial strain the crystal is a film on the named plane with a free face, and under uniaxial stress a bar along the named direction with free sides, both by linear elasticity. The values hold only for the printed form and its copies under the host's symmetry. Any form on an unlike site or along an unlike bond wasn't strained, though it can lie close in energy and have slopes of the other sign.", "notes": ["By the search it can also take the charge +6 and +8, at which it wasn't strained.", "All the methods share a supercell and k-point that needn't have the host's symmetry. Where an unpaired electron has nearly equal orbitals to choose from, that can pick one or turn the dipole."], "host_crystal": {"space_group": "P2_1/c", "a_b_c_Å": {"HSE06": [5.15, 5.197, 5.323], "DD-r²SCAN": [5.135, 5.199, 5.305], "r²SCAN": [5.153, 5.225, 5.33]}, "β_in_HSE06_degrees": 99.6, "volume_per_atom_Å3": {"HSE06": 11.71, "DD-r²SCAN": 11.65, "r²SCAN": 11.8}, "bulk_modulus_GPa": {"HSE06": 203, "DD-r²SCAN": 185, "r²SCAN": 176}, "elastic_constants_in_HSE06_GPa": {"C11": 344, "C12": 177, "C13": 107, "C15": 45, "C22": 393, "C23": 170, "C25": -6, "C33": 293, "C35": 1, "C44": 87, "C46": -10, "C55": 92, "C66": 130}, "band_gap_eV": {"HSE06": 5.3, "DD-r²SCAN": 6.02, "r²SCAN": 4.15}, "gap_under_pressure_meV_per_GPa": {"HSE06": -3.6, "DD-r²SCAN": 1.9, "r²SCAN": 0.8}, "dipole_to_add_per_unit_charge_for_the_conduction_band_in_HSE06_eV": [0.1, 3.7, -3.5, 0.0, -2.1, 0.0]}, "states": [{"charge": 0, "net_spin_μB": 0, "structure_in_HSE06": {"point_group_within_0.1_Å": "1", "in_words": "One C has 4 Zr at 2.08 to 2.26 Å, and lies 0.37 Å from a site of O, which in the perfect crystal has 4 neighbours at a mean 2.21 Å. A site of O, which in the perfect crystal has 3 neighbours at a mean 2.08 Å, is empty, with 3 Zr at 2.27 to 2.31 Å from its middle.", "nearest_atoms_Å": ["C 0.99 0.22 0.40", "Zr -0.20 -0.93 1.66", "Zr 0.34 1.44 -1.21", "Zr 2.31 -1.22 -0.64", "Zr 1.92 1.68 1.85", "Zr -2.89 -1.40 -0.73"]}, "Bader_charges_and_volumes_in_HSE06": "C -1.96 e and 18.1 Å³; the perfect host's O -1.36 e and 12.7 Å³; the perfect host's Zr +2.73 e and 9.8 Å³", "elastic_dipole_eV": {"HSE06": [5.2, 4.6, 5.0, -1.0, -0.7, 2.0], "DD-r²SCAN": [6.4, 4.7, 7.2, -1.0, -1.0, 1.8], "r²SCAN": [6.1, 4.5, 6.5, -0.9, -1.0, 1.8]}, "relaxation_volume_Å3": {"HSE06": 4.1, "DD-r²SCAN": 6.2, "r²SCAN": 6.0}, "slopes_of_the_formation_energy": {"meV_per_%_of_biaxial_strain": {"(0 0 1)": {"HSE06": -53, "DD-r²SCAN": -42, "r²SCAN": -44}}, "meV_per_%_of_strain_under_uniaxial_stress": {"[1 0 0]": {"HSE06": -31, "DD-r²SCAN": -47, "r²SCAN": -44}}}}, {"charge": -1, "net_spin_μB": 1, "structure_in_HSE06": {"point_group_within_0.04_Å": "1", "in_words": "One C has 4 Zr at 2.10 to 2.19 Å, and lies 0.23 Å from a site of O, which in the perfect crystal has 4 neighbours at a mean 2.21 Å. A site of O, which in the perfect crystal has 3 neighbours at a mean 2.08 Å, is empty, with 3 Zr at 2.15 to 2.22 Å from its middle. The largest moments, in μB, are 0.34 on Zr, 0.19 on Zr and 0.18 on Zr.", "nearest_atoms_Å": ["C 1.06 0.23 0.41", "Zr -0.28 -0.90 1.56", "Zr 0.23 1.35 -1.17", "Zr -2.85 -1.36 -0.72", "Zr 2.27 -1.23 -0.66", "Zr 1.86 1.67 1.85"]}, "Bader_charges_and_volumes_in_HSE06": "C -1.98 e and 16.8 Å³", "elastic_dipole_eV": {"HSE06": [8.0, 4.2, 3.3, -0.6, -1.5, 0.3], "DD-r²SCAN": [9.6, 4.3, 6.4, -0.6, -2.0, 0.0], "r²SCAN": [9.2, 4.1, 6.0, -0.6, -1.8, 0.0]}, "relaxation_volume_Å3": {"HSE06": 4.4, "DD-r²SCAN": 7.2, "r²SCAN": 7.2}, "relaxation_volume_with_the_Fermi_level_at_the_conduction_band_Å3": {"HSE06": 5.0, "DD-r²SCAN": 6.9, "r²SCAN": 7.0}, "slopes_of_the_formation_energy": {"meV_per_%_of_biaxial_strain": {"(0 0 1)": {"HSE06": -97, "DD-r²SCAN": -81, "r²SCAN": -78}}, "meV_per_%_of_strain_under_uniaxial_stress": {"[1 0 0]": {"HSE06": -66, "DD-r²SCAN": -86, "r²SCAN": -81}}}}, {"charge": -2, "net_spin_μB": 0, "structure_in_HSE06": {"point_group_within_0.1_Å": "1", "in_words": "One C has 4 Zr at 2.10 to 2.17 Å, and lies on a site of O, which in the perfect crystal has 4 neighbours at a mean 2.21 Å. A site of O, which in the perfect crystal has 4 neighbours at a mean 2.21 Å, is empty, with 4 Zr at 2.13 to 2.26 Å from its middle.", "nearest_atoms_Å": ["C 0.24 -1.22 0.08", "Zr 0.91 0.15 1.53", "Zr -0.84 -0.28 -1.50", "Zr -1.28 -2.35 1.07", "Zr 1.35 2.31 -1.07", "Zr 1.29 -2.75 -1.03", "Zr -1.32 2.77 1.13"]}, "Bader_charges_and_volumes_in_HSE06": "C -1.93 e and 15.7 Å³", "elastic_dipole_eV": {"HSE06": [14.4, 4.0, 2.3, 1.2, 0.4, -0.6], "DD-r²SCAN": [16.3, 3.9, 5.7, 1.1, 0.0, -0.5], "r²SCAN": [15.3, 3.6, 5.0, 1.1, 0.2, -0.5]}, "relaxation_volume_Å3": {"HSE06": 5.8, "DD-r²SCAN": 8.9, "r²SCAN": 8.5}, "relaxation_volume_with_the_Fermi_level_at_the_conduction_band_Å3": {"HSE06": 6.9, "DD-r²SCAN": 8.3, "r²SCAN": 8.3}, "slopes_of_the_formation_energy": {"meV_per_%_of_biaxial_strain": {"(0 0 1)": {"HSE06": -160, "DD-r²SCAN": -145, "r²SCAN": -139}}, "meV_per_%_of_strain_under_uniaxial_stress": {"[1 0 0]": {"HSE06": -123, "DD-r²SCAN": -144, "r²SCAN": -134}}}}], "levels": [{"transition": "(0/-1)", "above_the_valence_band_eV": {"HSE06": 4.4, "DD-r²SCAN": 4.75, "r²SCAN": 3.59}, "growth_of_its_distance_from_the_valence_band_meV_per_GPa": {"HSE06": 2, "DD-r²SCAN": 7, "r²SCAN": 7}, "growth_of_its_distance_from_the_conduction_band_meV_per_GPa": {"HSE06": -6, "DD-r²SCAN": -5, "r²SCAN": -6}}, {"transition": "(-1/-2)", "notes": ["These charges' lowest forms are different centres, on unlike sites, along unlike axes or with their parts exchanged. So this level and its shifts hold only if the defect can move from one to the other."], "above_the_valence_band_eV": {"HSE06": 4.74, "DD-r²SCAN": 5.24, "r²SCAN": 4.0}, "growth_of_its_distance_from_the_valence_band_meV_per_GPa": {"HSE06": 9, "DD-r²SCAN": 10, "r²SCAN": 8}, "growth_of_its_distance_from_the_conduction_band_meV_per_GPa": {"HSE06": -12, "DD-r²SCAN": -8, "r²SCAN": -8}}], "agreement_of_the_methods": "Each of the defect's volumes and slopes has 3 methods. Of the 15 that aren't close to zero, they agree on every sign, and their range is a median 25% of the largest size. They agree on the order of the charges' volumes.", "series_in_HSE06": {"hydrostatic_pressure": {"volume_change_%": [-1.5, 0.0, 1.5], "pressure_GPa": [2.91, 0.0, -3.05], "band_gap_eV": [5.294, 5.296, 5.311], "charge_0": {"change_in_formation_energy_meV": [89, 0, -74], "mean_distance_from_C_to_its_4_nearest_Zr_Å": [2.157, 2.17, 2.183], "mean_distance_from_an_empty_site_of_O_to_its_neighbours_Å": [2.271, 2.285, 2.303]}, "charge_-1": {"change_in_formation_energy_meV": [102, 0, -72], "mean_distance_from_C_to_its_4_nearest_Zr_Å": [2.132, 2.143, 2.155], "mean_distance_from_an_empty_site_of_O_to_its_neighbours_Å": [2.164, 2.179, 2.196]}, "charge_-2": {"change_in_formation_energy_meV": [131, 0, -98], "mean_distance_from_C_to_its_4_nearest_Zr_Å": [2.124, 2.134, 2.144], "mean_distance_from_an_empty_site_of_O_to_its_neighbours_Å": [2.182, 2.198, 2.214]}, "(0/-1)_above_the_valence_band_eV": [4.416, 4.402, 4.404], "(-1/-2)_between_different_centres_above_the_valence_band_eV": [4.773, 4.744, 4.719]}, "biaxial_strain_on_(0 0 1)": {"strain_%": [-2.0, -1.0, 0.0, 1.0, 2.0], "stress_GPa": [-8.19, -4.09, 0.0, 3.97, 7.74], "volume_change_per_unit_strain": 1.05, "band_gap_eV": [5.553, 5.396, 5.296, 5.226, 5.17], "rise_of_the_valence_top_beyond_its_mean_slope_meV": [-42, -12, 0, -10, -36], "charge_0": {"change_in_formation_energy_meV": [86, 47, 0, -57, -124], "mean_distance_from_C_to_its_4_nearest_Zr_Å": [2.16, 2.165, 2.17, 2.177, 2.183], "mean_distance_from_an_empty_site_of_O_to_its_neighbours_Å": [2.257, 2.27, 2.285, 2.302, 2.319]}, "charge_-1": {"change_in_formation_energy_meV": [216, 103, 0, -93, -182], "mean_distance_from_C_to_its_4_nearest_Zr_Å": [2.131, 2.137, 2.143, 2.15, 2.157], "mean_distance_from_an_empty_site_of_O_to_its_neighbours_Å": [2.146, 2.161, 2.179, 2.197, 2.216]}, "charge_-2": {"change_in_formation_energy_meV": [368, 176, 0, -150, -282], "mean_distance_from_C_to_its_4_nearest_Zr_Å": [2.125, 2.129, 2.134, 2.138, 2.142], "mean_distance_from_an_empty_site_of_O_to_its_neighbours_Å": [2.179, 2.188, 2.198, 2.208, 2.219]}, "(0/-1)_above_the_valence_band_eV": [4.532, 4.458, 4.402, 4.366, 4.345], "(-1/-2)_between_different_centres_above_the_valence_band_eV": [4.897, 4.817, 4.744, 4.687, 4.643]}, "uniaxial_stress_along_[1 0 0]": {"strain_%": [-1.0, 0.0, 1.0], "stress_GPa": [-2.3, 0.0, 2.43], "volume_change_per_unit_strain": 0.47, "band_gap_eV": [5.296, 5.296, 5.285], "charge_0": {"change_in_formation_energy_meV": [32, 0, -31], "mean_distance_from_C_to_its_4_nearest_Zr_Å": [2.169, 2.17, 2.172], "mean_distance_from_an_empty_site_of_O_to_its_neighbours_Å": [2.281, 2.285, 2.291]}, "charge_-1": {"change_in_formation_energy_meV": [68, 0, -65], "mean_distance_from_C_to_its_4_nearest_Zr_Å": [2.141, 2.143, 2.145], "mean_distance_from_an_empty_site_of_O_to_its_neighbours_Å": [2.174, 2.179, 2.184]}, "charge_-2": {"change_in_formation_energy_meV": [126, 0, -123], "mean_distance_from_C_to_its_4_nearest_Zr_Å": [2.132, 2.134, 2.135], "mean_distance_from_an_empty_site_of_O_to_its_neighbours_Å": [2.195, 2.198, 2.201]}, "(0/-1)_above_the_valence_band_eV": [4.438, 4.402, 4.369], "(-1/-2)_between_different_centres_above_the_valence_band_eV": [4.802, 4.744, 4.686]}}, "run_times": ["HSE06 relaxation and search for lower states of the perfect supercell, in the DFT code (144 atoms): 37 s on one H200.", "HSE06 relaxation and search for lower states, in the DFT code, 3 runs (143 atoms): 29 to 35 s each on one H200.", "HSE06 relaxations and searches for lower states under strain of the perfect supercell, in the DFT code, 2 runs (144 atoms): 54 to 107 s each on one H100.", "HSE06 relaxations and searches for lower states under strain of the perfect supercell, in the DFT code (144 atoms): 51 s on one H200.", "HSE06 relaxations and searches for lower states under strain, in the DFT code, 3 runs (143 atoms): 170 to 212 s each on one H200.", "DD-r²SCAN relaxation and search for lower states of the perfect supercell, in the DFT code (144 atoms): 49 s on one H200.", "DD-r²SCAN relaxation and search for lower states, in the DFT code, 3 runs (143 atoms): 42 to 49 s each on one H200.", "r²SCAN relaxation and search for lower states of the perfect supercell, in the DFT code (144 atoms): 147 s on 8 vCPUs (AMD EPYC).", "r²SCAN relaxation and search for lower states, in the DFT code, 3 runs (143 atoms): 264 to 735 s each on 8 vCPUs (AMD EPYC, Intel Xeon)."]}